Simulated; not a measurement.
{"title": "H dissolved in ZrB₂, between its sites and at its vacancies", "series": ["H in conducting borides, oxides and phosphides, at vacancies", "H in conducting borides, oxides and phosphides, between the sites", "Light impurities in ZrB₂, at B vacancies", "Light impurities in ZrB₂, at Zr vacancies", "Light impurities in ZrB₂, between the sites"], "method": "Plane-wave PAW DFT in VASP 6.6.1, in a neutral periodic cell of the ideal crystal, of fixed size, with no spin–orbit coupling. The supercells have no spin, though PBEsol tested the guest's main structures for a moment. The learned potentials PET-OMat-S 1.0 and PET-MAD-S 1.6 proposed structures and shaped the optimiser's steps, and give none of the values. r²SCAN relaxed them with quicker settings: a coarse 2×2×2 k-mesh, a smearing of 0.2 eV, a cutoff of 400 eV, and softer PAW datasets, some with fewer semicore shells. Those also gave the guest's force constants, by central differences with the host held still. Its final energies are single points at 500 eV, with the recommended or harder datasets, on a 5×5×4 mesh in the coarse mesh's density (Harris's energy), extrapolated from a smearing of 0.1 eV to none. For those each structure was given any symmetry that it had within 0.1 Å, and stretched to those datasets' lattice, which was relaxed at 800 eV. r²SCAN+rVV10, PBEsol and RPBE gave single points at those structures on the coarse mesh, stretched to each one's own lattice (for r²SCAN+rVV10 only to first order, by the pressure), and take r²SCAN's correction for the mesh and its force constants. Each relaxed its own gases and elements.", "search": "Each potential relaxed the guest from starts all over the crystal and within 2.8 Å of each vacancy, and shook the lowest forms. Forms with a neighbour of another element in the vacancy, and the guest at that neighbour's site, were also sought. r²SCAN screened the unlike low ones by single points, and relaxed the likeliest. A lower form can be missed, and the guest meets no other defect or guest. Twenty random cases were searched again, harder and from another seed but with the same potentials. They gave no lower interstitial, and one trap that was 0.04 eV lower. ", "definitions": "A solution energy is that of putting one guest atom in the crystal, in the lowest form found, and is positive where that costs energy. It's static unless it has the zero-point energies, of the guest and the gas alone. At a vacancy the guest may take the empty site or lie beside it, and the removed atom joins its own pure element (α-rhombohedral B; hexagonal close-packed Zr), so those energies are lower in a crystal that is poor in that element, and the sites are not for one equilibrium. A binding energy is that gained when an interstitial guest meets a vacancy that is already there. A solubility is the guests per host atom in equilibrium with 1 bar of each named gas, for an ideal gas and guests that don't meet. Above about −2 it only says how far the guest's activity must fall for the solution to be dilute, and any compound that the guest forms with the host would cap it. Values at a temperature count the guest's own harmonic vibrations and its equivalent places, but not the host's vibrations, expansion, melting or changes of phase, which can be worth a decade or two. A relaxation volume is the defect's swelling of the crystal at a fixed shape: the rise in the cell's pressure times its volume, over the bulk modulus for an even scaling of the perfect crystal. A free crystal's can differ much where the crystal is anisotropic or its atoms shift under pressure, and a small one even in sign. The strain energy is roughly what the even swelling would release, and hasn't been taken off.", "known_errors": "We found no sound measurement for this sort of guest and host, so these values are unchecked. In tests, a still finer mesh moved solution and binding energies by up to 0.07 eV (6%) in eight cases, harder datasets at 600 eV by up to 0.04 eV (1%) in six, and a self-consistent density moved five solution energies by up to 0.03 eV (1%). Seventeen metals' vacancies were within 3% of a second program's. The fine mesh's own correction can be 0.6 eV (20 to 60%), so the other methods, which borrow it, aren't wholly independent. The cell's size wasn't tested. Relaxation volumes come from the coarse mesh, and were up to 12% off for five interstitials, and probably about 20% for copper's vacancy, though one doubtful test gave 50%.", "host": {"name": "ZrB₂", "structure": "AlB₂ type", "space_group": "P6/mmm (191)", "r²SCAN lattice constants, Å": [3.168, 3.168, 3.551], "r²SCAN bulk modulus, under a uniform stretch with no relaxation, GPa": 243, "supercell": "192 sites, about 13 Å or more from their images", "formation energy, eV per atom": {"r²SCAN": -1.07, "r²SCAN+rVV10": -1.09, "PBEsol": -1.08, "RPBE": -0.99}, "r²SCAN mean Bader charges, e": {"Zr": 1.62, "B": -0.81}}, "forms": {"as an interstitial": {"solution energy, eV": {"from H₂ gas": {"static": {"r²SCAN": 1.44, "r²SCAN+rVV10": 1.4, "PBEsol": 1.2, "RPBE": 1.52}, "with zero-point energies": {"r²SCAN": 1.57, "r²SCAN+rVV10": 1.54, "PBEsol": 1.34, "RPBE": 1.66}}}, "agreement": "r²SCAN, r²SCAN+rVV10, PBEsol and RPBE put the static solution energy from H₂ gas from 1.20 to 1.52 eV, a spread of 22% of r²SCAN's value.", "log₁₀ of the solubility in this form": {"under H₂": {"100 °C": {"r²SCAN": -23.9, "r²SCAN+rVV10": -23.4, "PBEsol": -20.8, "RPBE": -25.1}, "400 °C": {"r²SCAN": -14.9, "r²SCAN+rVV10": -14.6, "PBEsol": -13.1, "RPBE": -15.5}, "800 °C": {"r²SCAN": -10.7, "r²SCAN+rVV10": -10.5, "PBEsol": -9.6, "RPBE": -11.1}}}, "r²SCAN's lowest form": {"form": "The guest lies 1.32 Å from the nearest site, which is one of B.", "guest's nearest atoms' distances, Å": {"B": [1.36]}, "guest's Bader charge, e": -0.61, "guest's Bader volume, Å³": 3.6, "quanta of the guest's vibrations, meV": [162, 188, 188], "relaxation volume, Å³": 2.3, "strain energy of the fixed cell, eV": 0.0, "atoms around the guest (x y z from it, Å)": "B 0.00 0.00 1.36; Zr -1.62 -0.93 -0.46; Zr 1.62 -0.93 -0.46; Zr 0.00 1.87 -0.46; B 0.00 0.00 -2.28; B 1.61 0.93 1.35; B 0.00 -1.86 1.35; B -1.61 0.93 1.35; B 1.58 0.91 -2.23; B 0.00 -1.83 -2.23; B -1.58 0.91 -2.23; B -1.59 -2.75 1.32; B -3.18 0.00 1.32; B 1.59 2.75 1.32; B 3.18 0.00 1.32; B 1.59 -2.75 1.32; B -1.59 2.75 1.32"}}, "at the B vacancy": {"lone vacancy's formation energy, eV": {"r²SCAN": 3.21, "r²SCAN+rVV10": 3.28, "PBEsol": 3.37, "RPBE": 3.08}, "solution energy, with the making of the vacancy, eV": {"from H₂ gas": {"static": {"r²SCAN": 2.77, "r²SCAN+rVV10": 2.79, "PBEsol": 2.73, "RPBE": 2.78}, "with zero-point energies": {"r²SCAN": 2.83, "r²SCAN+rVV10": 2.85, "PBEsol": 2.79, "RPBE": 2.84}}}, "binding energy, eV": {"static": {"r²SCAN": 1.88, "r²SCAN+rVV10": 1.89, "PBEsol": 1.84, "RPBE": 1.82}, "with zero-point energies": {"r²SCAN": 1.96, "r²SCAN+rVV10": 1.97, "PBEsol": 1.92, "RPBE": 1.89}}, "agreement": "r²SCAN, r²SCAN+rVV10, PBEsol and RPBE put the static binding energy from 1.82 to 1.89 eV, a spread of 4% of r²SCAN's value.", "log₁₀ of the vacancies per host atom that would trap half of the guests": {"100 °C": {"r²SCAN": -26.9, "r²SCAN+rVV10": -27.0, "PBEsol": -26.3, "RPBE": -26.0}, "400 °C": {"r²SCAN": -15.3, "r²SCAN+rVV10": -15.3, "PBEsol": -14.9, "RPBE": -14.8}, "800 °C": {"r²SCAN": -9.9, "r²SCAN+rVV10": -10.0, "PBEsol": -9.7, "RPBE": -9.6}}, "in r²SCAN": {"form": "The guest lies 0.7 Å from the nearest site, which is one of B. Site with no atom of its own within 0.7 Å: B (0.7 Å from the guest).", "guest's nearest atoms' distances, Å": {"B": [1.26]}, "guest's Bader charge, e": -0.61, "guest's Bader volume, Å³": 4.8, "quanta of the guest's vibrations, meV": [53, 97, 240], "relaxation volume, Å³": 1.6, "strain energy of the fixed cell, eV": 0.0, "atoms around the guest (x y z from it, Å)": "B 0.00 -1.26 0.00; B -1.67 1.67 0.00; B 1.67 1.67 0.00; Zr 1.59 -0.21 1.76; Zr -1.59 -0.21 1.76; Zr 1.59 -0.21 -1.76; Zr -1.59 -0.21 -1.76; B 1.59 -2.07 0.00; B -1.59 -2.07 0.00; Zr 0.00 2.52 1.75; Zr 0.00 2.52 -1.75; B -3.18 0.72 0.00; B 3.18 0.72 0.00; B -3.17 -1.13 0.00; B 3.17 -1.13 0.00; Zr 0.00 -2.97 1.78; Zr 0.00 -2.97 -1.78"}}, "at the Zr vacancy": {"lone vacancy's formation energy, eV": {"r²SCAN": 5.21, "r²SCAN+rVV10": 5.39, "PBEsol": 5.7, "RPBE": 5.0}, "solution energy, with the making of the vacancy, eV": {"from H₂ gas": {"static": {"r²SCAN": 5.48, "r²SCAN+rVV10": 5.61, "PBEsol": 5.69, "RPBE": 5.35}, "with zero-point energies": {"r²SCAN": 5.57, "r²SCAN+rVV10": 5.7, "PBEsol": 5.79, "RPBE": 5.45}}}, "binding energy, eV": {"static": {"r²SCAN": 1.17, "r²SCAN+rVV10": 1.18, "PBEsol": 1.21, "RPBE": 1.17}, "with zero-point energies": {"r²SCAN": 1.21, "r²SCAN+rVV10": 1.22, "PBEsol": 1.25, "RPBE": 1.21}}, "agreement": "r²SCAN, r²SCAN+rVV10, PBEsol and RPBE put the static binding energy from 1.17 to 1.21 eV, a spread of 3% of r²SCAN's value.", "log₁₀ of the vacancies per host atom that would trap half of the guests": {"100 °C": {"r²SCAN": -17.3, "r²SCAN+rVV10": -17.5, "PBEsol": -17.9, "RPBE": -17.3}, "400 °C": {"r²SCAN": -10.1, "r²SCAN+rVV10": -10.2, "PBEsol": -10.4, "RPBE": -10.0}, "800 °C": {"r²SCAN": -6.7, "r²SCAN+rVV10": -6.8, "PBEsol": -6.9, "RPBE": -6.7}}, "in r²SCAN": {"form": "The guest lies 1.37 Å from the nearest site, which is one of B. Site with no atom of its own within 0.7 Å: Zr (1.5 Å from the guest).", "guest's nearest atoms' distances, Å": {"B": [1.32]}, "guest's Bader charge, e": -0.47, "guest's Bader volume, Å³": 4.8, "quanta of the guest's vibrations, meV": [126, 136, 197], "relaxation volume, Å³": -3.2, "strain energy of the fixed cell, eV": 0.0, "atoms around the guest (x y z from it, Å)": "B -0.29 -0.17 1.28; Zr -1.88 0.73 -0.46; Zr -0.31 -2.00 -0.46; B 1.29 -1.11 1.35; B -0.31 1.67 1.35; B -0.31 -0.18 -2.24; B -1.92 -1.11 1.33; B 1.26 -1.08 -2.22; B -0.31 1.63 -2.22; B 2.82 -0.18 1.31; B 1.25 2.53 1.31; B -1.90 -1.10 -2.24; Zr 1.26 0.73 3.10; B 1.26 -2.93 1.33; B -1.90 2.55 1.33; Zr 2.82 -1.99 -0.46; Zr -0.31 3.44 -0.46; B 2.81 1.62 1.30"}}}, "run_times": ["a perfect crystal, relaxed in r²SCAN in VASP, 4 runs (2 to 12 atoms): 45 to 417 s each on 32 vCPUs (AMD EPYC, Intel Xeon).", "a perfect crystal, relaxed in PBEsol in VASP, 3 runs (2 to 12 atoms): 96 to 209 s each on 32 vCPUs (AMD EPYC, Intel Xeon).", "a perfect crystal, relaxed in RPBE in VASP, 3 runs (2 to 12 atoms): 82 to 324 s each on 32 vCPUs (AMD EPYC).", "a perfect crystal, relaxed in r²SCAN+rVV10 in VASP, 3 runs (2 to 12 atoms): 112 to 400 s each on 32 vCPUs (AMD EPYC, Intel Xeon).", "a reference gas, relaxed in r²SCAN in VASP, with its vibrations (2 atoms): 197 s on 16 vCPUs (AMD EPYC).", "a reference gas, relaxed in PBEsol in VASP, with its vibrations (2 atoms): 195 s on 16 vCPUs (AMD EPYC).", "a reference gas, relaxed in RPBE in VASP, with its vibrations (2 atoms): 90 s on 16 vCPUs (AMD EPYC).", "a reference gas, relaxed in r²SCAN+rVV10 in VASP, with its vibrations (2 atoms): 550 s on 16 vCPUs (AMD EPYC).", "single points in r²SCAN and r²SCAN+rVV10 in VASP, with Bader charges by critic2, and r²SCAN's levels on the fine mesh, 8 runs (191 to 193 atoms): 3,002 to 9,514 s each on 32 vCPUs (AMD EPYC, Intel Xeon).", "a PBEsol single point in VASP, on the coarse mesh, 8 runs (191 to 193 atoms): 882 to 1,469 s each on 16 vCPUs (AMD EPYC, Intel Xeon).", "a RPBE single point in VASP, on the coarse mesh, 8 runs (191 to 193 atoms): 996 to 2,400 s each on 16 vCPUs (AMD EPYC, Intel Xeon).", "a search for forms and paths with the learned potential PET-OMat-S 1.0, which only proposes structures (193 atoms): 4,264 s on 8 vCPUs (AMD EPYC).", "a search for forms and paths with the learned potential PET-MAD-S 1.6, which only proposes structures (193 atoms): 3,473 s on 8 vCPUs (Intel Xeon).", "the choice of the next runs, with any further paths from the learned potential PET-OMat-S 1.0, 5 runs: 2 to 44 s each on 4 vCPUs (AMD EPYC, Intel Xeon).", "a r²SCAN single point in VASP, to screen a proposed structure, 19 runs (192 to 193 atoms): 734 to 1,724 s each on 16 vCPUs (AMD EPYC, Intel Xeon).", "a r²SCAN relaxation in VASP, with the guest's force constants, 6 runs (192 to 193 atoms): 2,040 to 4,806 s each on 32 vCPUs (AMD EPYC).", "a r²SCAN search for a saddle in VASP, with the guest's force constants and a descent to its ends, 2 runs (193 atoms): 4,954 to 10,789 s each on 32 vCPUs (AMD EPYC).", "PBEsol single points in VASP, with and without spin, 4 runs (192 to 193 atoms): 2,563 to 3,614 s each on 16 vCPUs (AMD EPYC).", "a search for single sites' forms with the learned potential PET-MAD-S 1.6, which only proposes structures, 2 runs (191 atoms): 997 to 1,148 s each on 4 vCPUs (AMD EPYC).", "a search for single sites' forms with the learned potential PET-OMat-S 1.0, which only proposes structures, 2 runs (191 atoms): 762 to 836 s each on 4 vCPUs (AMD EPYC).", "a r²SCAN relaxation in VASP, 2 runs (191 atoms): 1,220 to 1,252 s each on 32 vCPUs (Intel Xeon).", "a search for the guest's forms at a vacancy with the learned potential PET-OMat-S 1.0, which only proposes structures, 4 runs (192 atoms): 276 to 526 s each on 8 vCPUs (AMD EPYC, Intel Xeon).", "a search for the guest's forms at a vacancy with the learned potential PET-MAD-S 1.6, which only proposes structures, 2 runs (192 atoms): 369 to 399 s each on 8 vCPUs (AMD EPYC, Intel Xeon)."]}